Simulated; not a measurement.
{"series": "Single impacts of F at 25 eV on monoclinic HfO₂(-111), along the normal, aimed at a point 0.1 Å from the highest atom of the first element in the host's formula", "what_changes": "the surface's ending or coverage, and with it the atoms at the aim", "about": "These values are gathered from the members' own records, and the series may have further members that aren't given here. A pair of members is compared in the methods that have both. The methods disagree on it if two put it in opposite orders, each by more than any stated margin, and it's otherwise too close to tell if one is within that margin. Signs are counted likewise. A percentage is null where the mean size is within the margin. Agreement between methods doesn't show that they're right.", "quantities": [{"quantity": "the share of its energy that the projectile takes away, in %", "methods_and_checks": ["Each value is from one trajectory of a neutral atom into a slab at rest, by Born–Oppenheimer dynamics in VASP in the functional that is named. It hasn't been checked against measurements. The periodic cells are small, which can change what leaves and the damage. Such cells were tested against much larger ones with Ar, on a learned potential. Where either cell lost an atom off its top, both lost as many in about 70%. The counts of broken bonds differed by 28% of their mean. Bonds are judged by distance."], "members": [{"member": "bare monoclinic HfO₂(-111)", "note": "In r²SCAN: The F is reflected, and keeps 14.72 eV (58.9% of its energy). Nothing else leaves within 530 fs. No bond is left broken or new. Its own record lists a doubt.", "r²SCAN": 58.9}, {"member": "fluorinated monoclinic HfO₂(-111), with 18.3 F per nm²", "note": "In r²SCAN: The F stays, and once relaxed lies 1.5 Å above the host's top, bonded to 1 Hf (1.91 Å). Knocked off the top: F. Once relaxed, atoms of the slab that have moved by over 1 Å: 1 F (it began 1.8 Å above the host's top). The furthest move is 1.75 Å. Bonds between its remaining atoms that are broken: 1 Hf–F. New ones: 1 Hf–F (2.10 Å).", "r²SCAN": 0.0}]}, {"quantity": "the projectile's greatest depth beneath the top layer of Hf atoms, in Å", "methods_and_checks": ["Each value is from one trajectory of a neutral atom into a slab at rest, by Born–Oppenheimer dynamics in VASP in the functional that is named. It hasn't been checked against measurements. That layer's height is the one above which the slab at rest has about one such atom per 30 Å²."], "members": [{"member": "bare monoclinic HfO₂(-111)", "note": "Its highest Hf, which is bonded to 6 O, lies 0.3 Å above that layer, and its highest atom of any kind 1.2 Å. Its own record lists a doubt.", "r²SCAN": -1.49}, {"member": "fluorinated monoclinic HfO₂(-111), with 18.3 F per nm²", "note": "Its highest Hf, which is bonded to 3 O and 5 F, lies 0.3 Å above that layer, and its highest atom of any kind 2.1 Å.", "r²SCAN": -1.36}]}, {"quantity": "the greatest kinetic energy of any of the slab's atoms, in eV", "methods_and_checks": ["Each value is from one trajectory of a neutral atom into a slab at rest, by Born–Oppenheimer dynamics in VASP in the functional that is named. It hasn't been checked against measurements."], "members": [{"member": "bare monoclinic HfO₂(-111)", "note": "Its own record lists a doubt.", "r²SCAN": 8.09}, {"member": "fluorinated monoclinic HfO₂(-111), with 18.3 F per nm²", "r²SCAN": 14.22}]}, {"quantity": "the potential energy at the step with the greatest force on the projectile, in eV", "methods_and_checks": ["Single points in VASP on structures from one r²SCAN trajectory for each member, counted from the slab at rest and the projectile far away. All the methods share those structures, and what an impact leaves is partly chance, so their agreement doesn't make a jump between members a trend. No such energy has been checked against a measurement."], "members": [{"member": "bare monoclinic HfO₂(-111)", "note": "Its own record lists a doubt.", "r²SCAN": 22.18, "r²SCAN+rVV10": 22.09, "PBEsol": 21.45, "RPBE": 22.94}, {"member": "fluorinated monoclinic HfO₂(-111), with 18.3 F per nm²", "r²SCAN": 10.65, "r²SCAN+rVV10": 10.56, "PBEsol": 9.72, "RPBE": 10.88}], "agreement": {"margin": 0.2, "all methods": {"on_each_member's_sign": {"agree": 2, "disagree": 0}, "on_each_pair's_order": {"agree": 1, "disagree": 0}}, "r²SCAN+rVV10 against r²SCAN": {"on_each_member's_sign": {"agree": 2, "disagree": 0}, "on_each_pair's_order": {"agree": 1, "disagree": 0}, "mean_difference": -0.09, "mean_absolute_difference_as_percent_of_the_mean_size": 0.5, "mean_absolute_difference_in_changes_between_members_as_percent_of_their_mean_size": 0.0}, "PBEsol against r²SCAN": {"on_each_member's_sign": {"agree": 2, "disagree": 0}, "on_each_pair's_order": {"agree": 1, "disagree": 0}, "mean_difference": -0.83, "mean_absolute_difference_as_percent_of_the_mean_size": 5.1, "mean_absolute_difference_in_changes_between_members_as_percent_of_their_mean_size": 1.7}, "RPBE against r²SCAN": {"on_each_member's_sign": {"agree": 2, "disagree": 0}, "on_each_pair's_order": {"agree": 1, "disagree": 0}, "mean_difference": 0.495, "mean_absolute_difference_as_percent_of_the_mean_size": 3.0, "mean_absolute_difference_in_changes_between_members_as_percent_of_their_mean_size": 4.6}}}]}